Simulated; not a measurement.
{"formula": "Gd4Hf3O12", "space_group": "P-1", "property": "effective masses", "method": {"name": "r²SCAN without spin–orbit coupling or phonons, as the bare bands' conductivity masses, averaged over each edge's carriers at 300 K", "program": "The DFT code and BoltzTraP2 26.3.1", "known_error": "We have no test on magnets or on bands as narrow as its electrons' and holes', whose masses depend strongly on the functional, and whose real carriers often hop as small polarons."}, "notes": ["A carrier's mass is the harmonic mean over directions.", "The distance to the next band is the least at one k-point, among the states within 0.1 eV of the edge.", "Spin–orbit coupling on its heavy atoms can change the masses markedly.", "The moments are held in their order, which a real crystal may have lost at 300 K. Another order, even of nearly the same energy, can halve or double a heavy mass.", "The remaining notes are on the crystal's structure and ground state.", "The gap in r²SCAN is typically 20 to 30% too narrow, by our tests.", "r²SCAN can choose the wrong magnetic order, or give one to a crystal that really has none."], "caution": "Some of these results are doubtful; see the notes after them.", "structure": {"cell": {"a": 6.347, "b": 6.406, "c": 6.63, "alpha": 99.9, "beta": 97.92, "gamma": 99.96}, "sites": [["Gd", "2i", 0.3003, 0.1344, 0.6093], ["Gd", "2i", 0.384, 0.6996, 0.8677], ["Hf", "1a", 0, 0, 0], ["Hf", "2i", 0.1527, 0.6004, 0.334], ["O", "2i", 0.0114, 0.6813, 0.8724], ["O", "2i", 0.0797, 0.9045, 0.2949], ["O", "2i", 0.1668, 0.4303, 0.5738], ["O", "2i", 0.3116, 0.0638, 0.9412], ["O", "2i", 0.4056, 0.8079, 0.5623], ["O", "2i", 0.4117, 0.584, 0.1824]], "relaxed_in": "r²SCAN", "starting_structure": "a guess, made by putting other elements into another crystal's structure, and relaxing or resizing it with learned potentials"}, "values": {"electron_mass_mₑ": 3.8, "electron_masses_by_direction_mₑ": {"at 5° from the normal to the ac plane": 2.6, "at 28° from a": 4.0, "at 31° from the normal to the ab plane": 6.1}, "electron_density_of_states_mass_mₑ": 5.0, "effective_density_of_conduction_states_at_300_K_per_cm3": 2.8e+20, "distance_to_the_next_conduction_band_of_its_spin_eV": 0.04, "hole_mass_mₑ": 6.9, "hole_masses_by_direction_mₑ": {"at 38° from b": 4.1, "at 25° from the normal to the ab plane": 8.9, "at 23° from a": 12}, "hole_density_of_states_mass_mₑ": 7.1, "effective_density_of_valence_states_at_300_K_per_cm3": 4.8e+20, "distance_to_the_next_valence_band_of_its_spin_eV": 0.0}, "ground_state": {"method": "r²SCAN", "program": "dft", "energy_above_hull_meV_per_atom": 0, "magnetic_order": "antiferromagnetic", "kind_of_order_is_decided_in_this_method": false}, "notes_on_the_results": {"notes": ["HSE06 puts a band edge in another valley, so the masses may differ from these.", "The conduction bottom may be gadolinium's empty 4f level, as it chiefly was in 13 of the 29 crystals with Gd and a gap over 4 eV whose edges we analysed. The electrons' masses then depend strongly on where that level falls, and in one repeat a second code's was nearly three times as heavy.", "The magnetic cell is twice as large as the crystal's primitive cell. That folds the bands, so the next band can be the same one, brought from another wavevector.", "The remaining notes are on the crystal's structure and ground state.", "Learned potentials relaxed some other structures of this formula and put them higher, and DFT didn't calculate them, so one may still be lower.", "The magnetic order is undecided, since the lowest states are too close to rank with confidence."]}, "run_times": {"this_property": ["r²SCAN single point with band energies, 8 runs (38 atoms, 84 k-points, spin-polarised): from 57 s (bands at 46 k-points) to 2.9 min (bands at 160 k-points) on 16 vCPUs, summing to 18 min.", "BoltzTraP2, band interpolation and Boltzmann transport (38 atoms, 58 bands, 383 irreducible k-points): 28 s on 4 vCPUs (AMD EPYC).", "Together these used 4.9 vCPU-hours."]}}